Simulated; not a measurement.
{"material": "P6₃/mmc Ti₃Al(20-21) on C2/m Ca₃V₂O₈(11-2)", "family": "metals on semiconductors and insulators", "design": {"substrate": "Ca3V2O8", "film": "Ti3Al", "fit": 1}, "method": "One abrupt interface between two stoichiometric slabs in vacuum, at 0 K, with the film strained to the substrate. Indices are on the axes of each space group's standard setting. Each crystal was relaxed beforehand in r²SCAN+rVV10 in VASP. The learned potential PET-MAD ranked its faces and endings, and with D3 chose the arrangement, and but for magnetic metals and some other magnets set the film's thinning and inner displacements and each slab's far face, which DFT holds as they are. r²SCAN+rVV10 in our DFT code (PAW, 480 eV, dipole correction) relaxed up to 6 Å on each side of the interface, and the same atoms of each slab alone, for up to three pairs of endings. The values are those of the pair with the highest work of separation less the cost of its two cuts, which is the potential's less what the bare slabs gain in DFT. Band edges are those of the unstrained bulk crystals in HSE06, plus any spin–orbit shift from r²SCAN in VASP, lined up by the atoms' potentials in each slab's middle, and followed to the interface along any field there.", "check_against_measurements": {"summary": "The barriers were compared with published measurements on 249 pairs, whatever face was measured and with a pair's two barriers related by its measured gap, and were 0.45 eV off for electrons and 0.53 for holes (root mean square), with the largest misses on wide gaps. Their differences between two substrates under one metal beat predicting none, though for electrons only narrowly without the gaps of over 5 eV, but those between two metals on one substrate didn't: they were 0.44 eV off against 0.38, though 70% of those measured at 0.2 eV or more had the right sign. The works were compared with those of 62 pairs, mostly from liquid drops on ceramics or glass and then raised by 28% (the median by which the solid metals' calculated surface energies exceed their liquids' measured surface tensions), and were 0.76 J/m² too high on average, most of all on nitrides, SiC and diamond, and their differences were worse than predicting none (1.04 against 0.54 J/m²). The dipole is unchecked. Where two metals' barriers were calculated to differ by 0.65 eV or more, the measured difference was typically a third of that, so a ranking of metals is the calculation's, and may not hold in real contacts. The 25 electron barriers that were calculated at 0.6 eV or less, with 1.5 eV or more for holes, were 0.5 eV too low on average. About a fifth of the library was added after this comparison: most of its magnets, ordered alloys and semimetals, every crystal of over 24 atoms, and those with Pr, Nd or a noble gas. Eleven electron barriers with those metals, seven of them Cr's, were then 0.77 eV off, or 0.43 without Cr on BN, which was 2.2 eV too low. Three more were stopped unfinished.", "properties": {"electron barrier": {"bar": "missed, with an error in a change of substrate of 0.63 eV, against a bar of 0.40 and 1.31 for predicting no change", "least_change_taken_as_resolved": "0.65 eV"}, "hole barrier": {"bar": "missed, with an error in a change of substrate of 0.80 eV, against a bar of 0.40 and 1.71 for predicting no change", "least_change_taken_as_resolved": "0.8 eV"}}, "failed": {"a barrier's change between two metals on one substrate": "an error of 0.44 eV, against a bar of 0.40 and 0.38 for predicting no change", "work of separation": "an error in a change of 1.04 J/m², against a bar of 0.45 and 0.54 for predicting no change"}}, "known_limit": "Against measurements of liquid metals on crystals with a gap, this method's works of separation did worse than predicting no change. They are those of ideal, clean faces, and can be many times the measured ones, above all on diamond, SiC and nitrides. Our DFT code often warns that a k-mesh, which is shifted off Γ, lacks the crystal's symmetry. For 107 bulk crystals with that warning, the HSE06 gaps were within 0.1 eV of VASP's. Its effect on the slabs is untested.", "warnings": ["Nothing tests how far the two crystals would react in time, or whether this interface could be grown. Other faces, endings or oxygen contents can give very different values."], "caution": "Some of these results are doubtful; see the notes after them.", "substrate": {"formula": "Ca3V2O8", "space_group": "C2/m", "lattice_lengths_A": [9.512, 5.483, 7.035], "face": "(11-2)", "cells_in_the_ending": 1, "outer_planes_before_relaxing": "O₃, O at 0.8 Å, Ca₃V₂ at 1.3 Å, O at 1.8 Å", "on_the_relaxed_bare_face": "each element's outermost atom lies at a depth of 0.0 Å for O, 1.2 Å for Ca and 1.2 Å for V", "hse06_gap_eV": 5.0, "r2scan_rvv10_gap_without_spin_orbit_coupling_eV": 3.83, "spin_orbit_coupling_included": false, "bare_ionisation_energy_eV": 7.93, "bare_electron_affinity_eV": 2.93}, "film": {"formula": "Ti3Al", "space_group": "P6_3/mmc", "lattice_lengths_A": [5.74, 5.74, 4.624], "face": "(20-21)", "cells_in_the_ending": 1, "outer_planes_before_relaxing": "Ti₃Al, Ti₃Al at 0.4 Å, Ti₃Al at 2.2 Å, Ti₃Al at 2.6 Å", "on_the_relaxed_bare_face": "each element's outermost atom lies at a depth of 0.0 Å for Al and 0.0 Å for Ti", "note": "The lattice lengths are the unstrained crystal's, and the bare levels the strained film's.", "bare_work_function_eV": 4.35}, "fit": "1 cell of Ti₃Al(20-21) on 1 of Ca₃V₂O₈(11-2), with [1-210] along [1-10], in 55.6 Å² and 139 atoms; the film is strained by −3.4% and −4.4% in the plane and +3.6% along its normal", "values": {"electron_barrier_eV": 0.52, "hole_barrier_eV": 4.48, "work_of_separation_J_per_m2": 2.57, "shortest_distance_across_A": 1.94, "interface_dipole_eV": 0.91}, "standard_errors": {"electron_barrier_eV": 0.2, "hole_barrier_eV": 0.2, "interface_dipole_eV": 0.2}, "definitions": {"electron_barrier_eV": "The substrate's conduction edge less the Fermi level.", "hole_barrier_eV": "The Fermi level less the substrate's valence edge.", "work_of_separation_J_per_m2": "The energy to part the interface into two relaxed slabs, with the film still strained.", "shortest_distance_across_A": "The shortest distance between an atom of the substrate and one of the film.", "interface_dipole_eV": "How far joining raises the film's levels against the substrate's, from where a common vacuum level puts them.", "standard_errors": "Rough allowances for tied endings, a field in a slab, charge in r²SCAN's bands or a semimetal's gap on the k-mesh. They aren't statistical, and leave out the method's own error."}, "search": ["the learned potential PET-MAD, with D3's dispersion, relaxed 32 placings, and has a work of separation of 2.96 J/m² for this one", "Ca₃V₂O₈ ends, before relaxing and in one cell of its face, in O₃, O at 0.8 Å, Ca₃V₂ at 1.3 Å, O at 1.8 Å", "Ti₃Al ends, before relaxing and in one cell of its face, in Ti₃Al, Ti₃Al at 0.4 Å, Ti₃Al at 2.2 Å, Ti₃Al at 2.6 Å"], "other_endings": [], "bonding": "shortest distance across 1.94 Å (Ti–O, the film's atom first); contacts within 1.17 times their covalent radii and 0.7 Å of both atoms' shortest: Ti–O 16.2 per nm² at 1.94–2.14 Å, Ti–V 1.8 per nm² at 2.54 Å, Al–Ca 3.6 per nm² at 3.18–3.32 Å", "structure": {"cell_A": [[5.49, 0.0, 0.0], [2.698, 10.135, 0.0], [0.0, 0.0, 48.0]], "symbols": "O O O O V Ca Ca Ca V O O O O O O O O V Ca Ca Ca V O O O O O O O O V Ca Ca Ca V O O O O O O O O V Ca Ca Ca V O O O O O O O O V Ca Ca Ca V O O O O O O O O V Ca Ca Ca V O O O O O O O O V Ca Ca Ca V O O O O Ti Ti Al Ti Ti Al Ti Ti Ti Ti Al Ti Ti Al Ti Ti Ti Ti Al Ti Ti Al Ti Ti Ti Ti Al Ti Ti Al Ti Ti Ti Ti Al Ti Ti Al Ti Ti Ti Ti Al Ti Ti Al Ti Ti", "substrate_atoms": 91, "positions_from_the_learned_potential_A": [[2.0, 3.26, 7.29], [3.96, 0.74, 7.83], [1.19, 0.02, 7.72], [2.25, 5.91, 8.07], [5.39, 10.03, 8.5], [2.64, 8.29, 8.5], [5.71, 2.12, 8.45], [5.51, 6.08, 8.82], [2.6, 4.25, 8.47], [5.79, 8.32, 8.54], [4.31, 4.07, 8.81], [1.62, 3.74, 9.82], [2.41, 0.47, 10.1], [7.8, 9.32, 10.43], [3.89, 7.0, 10.26], [6.61, 6.48, 10.77], [5.22, 2.0, 10.86], [2.72, 6.44, 11.41], [5.51, 4.27, 11.57], [5.47, 8.6, 11.47], [2.77, 2.3, 11.48], [5.37, 0.4, 11.55], [3.1, 4.84, 11.89], [1.25, 0.14, 12.55], [4.0, 0.26, 12.56], [2.77, 7.44, 12.76], [5.5, 5.77, 13.19], [1.42, 2.96, 13.44], [4.12, 2.95, 13.44], [5.51, 8.44, 13.96], [5.52, 2.68, 14.39], [2.8, 0.65, 14.41], [2.77, 4.75, 14.45], [2.73, 8.85, 14.49], [5.5, 6.82, 14.51], [5.51, 1.05, 14.95], [6.91, 6.54, 15.46], [4.11, 6.54, 15.47], [5.52, 3.72, 15.72], [2.76, 2.05, 16.14], [6.87, 9.37, 16.39], [4.08, 9.37, 16.4], [2.77, 4.72, 16.91], [5.48, 9.09, 17.35], [2.76, 7.07, 17.37], [5.52, 1.03, 17.41], [5.48, 5.12, 17.45], [2.77, 3.1, 17.47], [5.47, 7.47, 17.9], [4.17, 2.82, 18.42], [1.37, 2.82, 18.42], [2.79, 0.0, 18.67], [2.72, 8.47, 19.1], [4.13, 5.65, 19.34], [6.83, 5.65, 19.35], [5.52, 1.0, 19.87], [2.74, 5.37, 20.3], [5.51, 3.34, 20.32], [5.48, 7.44, 20.36], [2.75, 1.4, 20.4], [2.73, 9.51, 20.42], [2.73, 3.75, 20.85], [4.13, 9.24, 21.37], [6.82, 9.23, 21.38], [2.75, 6.42, 21.62], [5.47, 4.81, 22.09], [1.48, 1.88, 22.74], [4.24, 1.91, 22.08], [5.84, 7.4, 23.02], [5.35, 1.73, 23.33], [5.49, 9.84, 23.22], [2.88, 3.81, 23.2], [2.71, 7.89, 23.27], [5.55, 5.77, 23.46], [5.1, 0.11, 23.92], [6.79, 5.15, 24.51], [3.99, 5.75, 24.2], [4.72, 2.91, 24.39], [1.53, 2.04, 25.8], [7.36, 8.06, 25.65], [4.65, 8.77, 25.23], [3.17, 3.96, 26.97], [5.77, 7.99, 26.33], [2.93, 6.09, 26.17], [0.36, 0.01, 26.13], [5.57, 3.85, 26.25], [2.74, 2.14, 27.07], [5.35, 6.26, 26.76], [4.38, 1.47, 27.02], [1.37, 0.82, 28.11], [5.67, 8.65, 28.06], [6.97, 8.41, 40.67], [4.28, 8.41, 40.67], [5.66, 3.3, 40.71], [2.91, 3.34, 40.63], [5.62, 6.02, 40.52], [2.88, 6.08, 40.37], [1.57, 0.97, 40.38], [4.25, 0.97, 40.38], [1.53, 4.52, 38.52], [4.27, 4.53, 38.52], [2.87, 9.56, 38.51], [5.62, 9.58, 38.41], [5.65, 2.1, 38.24], [2.91, 2.15, 38.14], [4.26, 7.19, 38.16], [6.99, 7.19, 38.17], [1.54, 0.6, 36.23], [4.29, 0.61, 36.22], [2.89, 5.65, 36.25], [5.64, 5.66, 36.12], [2.87, 8.34, 36.0], [5.62, 8.36, 35.89], [4.26, 3.27, 35.91], [1.53, 3.27, 35.91], [4.28, 6.82, 33.94], [7.0, 6.82, 33.97], [2.92, 1.74, 34.01], [5.63, 1.74, 33.87], [2.91, 4.44, 33.75], [5.63, 4.45, 33.61], [6.99, 9.46, 33.66], [4.26, 9.48, 33.68], [4.22, 2.89, 31.56], [1.52, 2.93, 31.85], [5.63, 7.91, 31.68], [2.93, 8.02, 31.69], [2.92, 0.44, 31.56], [0.2, 0.54, 31.37], [1.58, 5.59, 31.36], [4.31, 5.55, 31.34], [6.9, 9.09, 29.57], [4.15, 9.33, 29.3], [5.83, 4.01, 29.54], [3.13, 4.23, 28.89], [5.5, 6.66, 28.72], [2.85, 6.85, 29.28], [2.25, 1.9, 29.53], [5.0, 1.48, 28.87]], "relaxed_positions_A": [[2.0, 3.26, 7.29], [3.96, 0.74, 7.83], [1.19, 0.02, 7.72], [2.25, 5.91, 8.07], [5.39, 10.03, 8.5], [2.64, 8.29, 8.5], [5.71, 2.12, 8.45], [5.51, 6.08, 8.82], [2.6, 4.25, 8.47], [5.79, 8.32, 8.54], [4.31, 4.07, 8.81], [1.62, 3.74, 9.82], [2.41, 0.47, 10.1], [7.8, 9.32, 10.43], [3.89, 7.0, 10.26], [6.61, 6.48, 10.77], [5.22, 2.0, 10.86], [2.72, 6.44, 11.41], [5.51, 4.27, 11.57], [5.47, 8.6, 11.47], [2.77, 2.3, 11.48], [5.37, 0.4, 11.55], [3.1, 4.84, 11.89], [1.25, 0.14, 12.55], [4.0, 0.26, 12.56], [2.77, 7.44, 12.76], [5.5, 5.77, 13.19], [1.42, 2.96, 13.44], [4.12, 2.95, 13.44], [5.51, 8.44, 13.96], [5.52, 2.68, 14.39], [2.8, 0.65, 14.41], [2.77, 4.75, 14.45], [2.73, 8.85, 14.49], [5.5, 6.82, 14.51], [5.51, 1.05, 14.95], [6.91, 6.54, 15.46], [4.11, 6.54, 15.47], [5.52, 3.72, 15.72], [2.76, 2.05, 16.14], [6.87, 9.37, 16.39], [4.08, 9.37, 16.4], [2.77, 4.72, 16.91], [5.48, 9.09, 17.35], [2.76, 7.07, 17.37], [5.52, 1.03, 17.41], [5.48, 5.12, 17.45], [2.77, 3.1, 17.47], [5.47, 7.47, 17.9], [4.17, 2.82, 18.42], [1.37, 2.82, 18.42], [2.79, 0.0, 18.67], [2.72, 8.47, 19.1], [4.13, 5.65, 19.34], [6.83, 5.65, 19.35], [5.52, 1.0, 19.87], [2.74, 5.37, 20.3], [5.51, 3.34, 20.32], [5.48, 7.44, 20.36], [2.75, 1.4, 20.4], [2.73, 9.51, 20.42], [2.73, 3.75, 20.85], [4.13, 9.24, 21.37], [6.82, 9.23, 21.38], [2.75, 6.42, 21.62], [5.45, 4.83, 22.03], [1.5, 1.86, 22.65], [4.26, 1.92, 22.03], [5.85, 7.4, 22.97], [5.37, 1.74, 23.31], [5.5, 9.85, 23.26], [2.88, 3.76, 23.22], [2.73, 7.88, 23.33], [5.54, 5.77, 23.43], [5.08, 0.11, 23.9], [6.78, 5.13, 24.47], [3.97, 5.76, 24.16], [4.71, 2.92, 24.35], [1.57, 1.96, 25.67], [7.36, 8.03, 25.59], [4.61, 8.71, 25.18], [3.16, 3.94, 26.95], [5.78, 7.99, 26.29], [2.95, 6.07, 26.15], [0.37, -0.0, 26.11], [5.58, 3.79, 26.22], [2.75, 2.14, 27.01], [5.36, 6.2, 26.74], [4.42, 1.52, 26.94], [1.35, 0.82, 28.07], [5.65, 8.64, 28.06], [6.96, 8.43, 40.65], [4.27, 8.43, 40.65], [5.65, 3.32, 40.69], [2.91, 3.36, 40.61], [5.62, 6.04, 40.51], [2.87, 6.1, 40.35], [1.57, 0.99, 40.36], [4.24, 0.99, 40.37], [1.53, 4.54, 38.5], [4.27, 4.55, 38.51], [2.87, 9.58, 38.5], [5.61, 9.6, 38.4], [5.65, 2.12, 38.23], [2.9, 2.17, 38.12], [4.25, 7.21, 38.15], [6.98, 7.21, 38.15], [1.54, 0.62, 36.21], [4.28, 0.63, 36.21], [2.88, 5.67, 36.24], [5.63, 5.68, 36.1], [2.87, 8.36, 35.99], [5.61, 8.38, 35.87], [4.26, 3.29, 35.89], [1.52, 3.29, 35.89], [4.27, 6.84, 33.93], [7.0, 6.83, 33.97], [2.91, 1.75, 33.99], [5.63, 1.76, 33.85], [2.9, 4.46, 33.72], [5.62, 4.47, 33.57], [6.98, 9.48, 33.62], [4.25, 9.5, 33.66], [4.2, 2.91, 31.57], [1.52, 2.93, 31.82], [5.64, 7.91, 31.68], [2.94, 8.01, 31.66], [2.89, 0.45, 31.53], [0.19, 0.56, 31.35], [1.59, 5.6, 31.32], [4.3, 5.58, 31.28], [6.9, 9.05, 29.54], [4.14, 9.34, 29.27], [5.8, 4.01, 29.53], [3.09, 4.21, 28.89], [5.53, 6.66, 28.64], [2.86, 6.85, 29.24], [2.27, 1.87, 29.49], [4.95, 1.5, 28.81]], "largest_force_eV_per_A": 0.066}, "notes_on_the_results": {"warnings": ["The Fermi level has reached r²SCAN's own conduction band, whose carriers hold it back, so the barriers are less sure. The edges are read just behind the relaxed atoms.", "The joined cell has rearranged, moving an atom of O in Ca₃V₂O₈ by 1.6 Å, and another search could end elsewhere."]}, "run_times": ["structure search with the learned potential PET-MAD and D3 (139 atoms): 646 s on 16 vCPUs (AMD EPYC).", "r²SCAN+rVV10 potentials and edges of a bulk crystal in our DFT code (13 atoms): 6 s on 16 vCPUs (AMD EPYC).", "HSE06 band edges of a bulk crystal in our DFT code (13 atoms): 10 s on 16 vCPUs (AMD EPYC).", "r²SCAN+rVV10 relaxation of a slab in our DFT code, 3 runs (48 to 139 atoms): 84 to 443 s each on 16 vCPUs (AMD EPYC).", "r²SCAN+rVV10 single point of a slab in our DFT code, 3 runs (48 to 139 atoms): 57 to 487 s each on 16 vCPUs (AMD EPYC)."]}